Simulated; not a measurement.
{"property": "segregation of a dopant, solute or vacancy to a planar fault", "host": "ZnTe", "host_structure": "zinc-blende", "fault": "intrinsic stacking fault on (1 1 1)", "guest": "Be on a site of Zn, neutral", "series": ["Guests on sites of Zn at the intrinsic stacking fault on (1 1 1) in zinc-blende ZnTe"], "definition": "A segregation energy is that of the cell with the guest at a site, less that with it at the reference, 13.7 Å from the fault's middle. A negative one means that the fault binds the guest. The record is for this charge alone, which needn't be the stable one.", "method": "r²SCAN, with plane waves and PAW, in a fixed periodic cell of 192 sites, in which the faults lie 28 Å apart and the guest 15.0 Å from its images. The learned potential PET-MAD, which knows no charge, relaxed 20 starts, with the guest or its neighbours pushed off each site. r²SCAN relaxed every atom, from each ideal site, shaken and without symmetry. The plane waves faded out smoothly about a cutoff of 360 eV, with Gaussian smearing of 0.01 eV, and energies are taken to zero width. The k-mesh was 2×2×1, shifted off Γ. The DFT code's search for lower electronic states ran on each final structure, and included magnetic ones. HSE06 and PBEsol repeated the main sites as single points on r²SCAN's structures, at 300 and 300 eV. The structures were scaled by 0.992 for PBEsol, which brings the pure host to that functional's own volume. There is no spin–orbit coupling, and no vibration or temperature. Neighbours are listed out to 3.23 Å, or to 1.22 times the nearest one's distance if that is more.", "known_errors": "No segregation energy has been checked against a measurement. Wider or longer cells moved ten guests' energies by 0.003 eV (3%) on average, and at most by 0.019. A search with about three times the starts, and harder shakes, changed one of 32 cases drawn at random by over 0.01 eV: an interstitial H, by 0.08. None of those guests had a lone pair.", "segregation_energy_on_the_site_nearest_the_fault's_middle_eV": {"r2SCAN": 0.015, "HSE06": 0.016, "PBEsol": 0.011}, "agreement": "The methods agree on the sign. They span 0.005, or 36% of their mean size.", "lowest_site_near_the_fault": {"height_ang": 3.99, "segregation_energy_eV": {"r2SCAN": 0.0, "HSE06": 0.0, "PBEsol": -0.002}}, "sites": [{"height_ang": 0.45, "segregation_energy_eV": {"r2SCAN": 0.015, "HSE06": 0.016, "PBEsol": 0.011}, "r2SCAN": {"without_the_guest": {"stacking": "hexagonal", "neighbours_ang": "4 Te at 2.652", "bader_charge_e": 0.61}, "neighbours_ang": "3 Te at 2.498, 1 Te at 2.509", "move_off_the_site_ang": 0.01, "bader_charge_e": 1.56, "gap_on_a_mesh_that_misses_the_band_edges_eV": 2.46}}, {"height_ang": -3.1, "segregation_energy_eV": {"r2SCAN": 0.016, "HSE06": 0.018, "PBEsol": 0.015}, "r2SCAN": {"without_the_guest": {"stacking": "hexagonal", "neighbours_ang": "3 Te at 2.649, 1 Te at 2.656", "bader_charge_e": 0.61}, "neighbours_ang": "3 Te at 2.498, 1 Te at 2.511", "move_off_the_site_ang": 0.0, "bader_charge_e": 1.56, "gap_on_a_mesh_that_misses_the_band_edges_eV": 2.46}}, {"height_ang": 3.99, "segregation_energy_eV": {"r2SCAN": 0.0, "HSE06": 0.0, "PBEsol": -0.002}, "r2SCAN": {"without_the_guest": {"stacking": "cubic", "neighbours_ang": "4 Te at 2.648", "bader_charge_e": 0.61}, "neighbours_ang": "2 Te at 2.495, 2 Te at 2.498", "move_off_the_site_ang": 0.0, "bader_charge_e": 1.56, "gap_on_a_mesh_that_misses_the_band_edges_eV": 2.46}}, {"height_ang": 11.05, "segregation_energy_eV": {"r2SCAN": 0.0}, "r2SCAN": {"without_the_guest": {"stacking": "cubic", "neighbours_ang": "4 Te at 2.648", "bader_charge_e": 0.61}, "neighbours_ang": "4 Te at 2.497", "move_off_the_site_ang": 0.0, "bader_charge_e": 1.56, "gap_on_a_mesh_that_misses_the_band_edges_eV": 2.46}}, {"height_ang": -13.7, "role": "the reference", "stands_at_eV": 0.0, "r2SCAN": {"without_the_guest": {"stacking": "cubic", "neighbours_ang": "4 Te at 2.648", "bader_charge_e": 0.61}, "neighbours_ang": "4 Te at 2.497", "move_off_the_site_ang": 0.0, "bader_charge_e": 1.56, "gap_on_a_mesh_that_misses_the_band_edges_eV": 2.46}}], "change_in_the_fault's_energy_for_each_percent_of_those_sites_mJ_per_m2": {"about": "It's an estimate for dilute guests spread at random, with no segregation. One part sums the energies on the 3 atomic planes of Zn nearest the fault, and is uncertain by about 0.1, from the reference alone. The other is from the clean fault's energies in the DFT code under biaxial strains of ±2%, as each per cent changes the lattice by −0.075%, taken as alike along all axes.", "r2SCAN": 0.0, "its_parts": {"from_the_sites": 0.3, "from_the_lattice": -0.3}}, "relaxation_volume_at_the_reference_from_the_cell's_pressure_r2SCAN_ang3": -12.8, "clean_fault_r2SCAN": {"energy_mJ_per_m2": 22.3, "expansion_along_the_normal_ang": 0.034, "volume_for_each_site_ang3": 28.61}, "perfect_crystal_r2SCAN": {"space_group": "F-43m (216)", "unstrained_cell_to_which_the_indices_refer": {"a_ang": 6.114, "b_ang": 6.114, "c_ang": 6.114, "alpha": 90.0, "beta": 90.0, "gamma": 90.0}, "bulk_modulus_at_fixed_shape_and_sites_GPa": 50, "unstrained_gap_eV": 1.8}, "structures_r2SCAN": {"about": "The atoms are those nearest the guest, in Å from it, with z along the fault's normal.", "cell_ang": [[12.97, -7.488, 0.0], [0.0, 14.977, 0.0], [0.0, 0.0, 28.275]], "at_a_height_of_0.45_ang": ["Be 0.000 0.000 0.000", "Te -2.038 -1.177 -0.837", "Te 0.000 2.354 -0.837", "Te 2.039 -1.177 -0.837", "Te 0.000 0.000 2.509", "Zn -4.278 0.005 0.005", "Zn 2.144 3.703 0.006", "Zn 4.279 0.005 0.006", "Zn -2.135 -3.708 0.006", "Zn 2.135 -3.708 0.006", "Zn -2.143 3.703 0.006", "Zn -2.138 -1.234 -3.504", "Zn 0.000 2.469 -3.503", "Zn 2.138 -1.234 -3.503", "Zn -2.137 -1.233 3.510", "Zn 0.000 2.468 3.510", "Zn 2.138 -1.234 3.510", "Te 0.000 0.000 -4.449"], "at_the_reference": ["Be 0.000 0.000 0.000", "Te 0.000 0.000 2.495", "Te 2.039 1.178 -0.830", "Te 0.000 -2.355 -0.830", "Te -2.040 1.177 -0.831", "Zn 2.137 1.234 -3.489", "Zn 0.000 -2.468 -3.489", "Zn 2.138 -1.234 3.489", "Zn 0.000 2.469 3.489", "Zn -2.138 1.234 -3.490", "Zn -2.138 -1.235 3.489", "Zn 4.279 -0.002 -0.001", "Zn 2.138 3.708 -0.001", "Zn -2.142 -3.705 -0.001", "Zn 2.142 -3.705 0.000", "Zn -4.280 -0.002 -0.001", "Zn -2.138 3.707 -0.001"]}, "run_times": ["r²SCAN relaxation of the perfect crystal, in the DFT code (2 atoms): 9 s on 8 vCPUs (AMD EPYC).", "r²SCAN relaxation of a fault, with single points of it and of the perfect crystal, in the DFT code (16 atoms): 59 s on 16 vCPUs (AMD EPYC).", "a search of a guest's sites and forms on the learned potential PET-MAD (192 atoms): 65 s on 16 vCPUs (Intel Xeon).", "r²SCAN runs of the wide cell without a guest, in the DFT code, 2 runs (192 atoms): 199 to 347 s each on 16 vCPUs (Intel Xeon).", "r²SCAN relaxation and single point of a guest at one site, in the DFT code, 5 runs (192 atoms): 554 to 2,390 s each on 16 vCPUs (AMD EPYC, Intel Xeon).", "HSE06 single points on r²SCAN's structures, in the DFT code (192 atoms): 106 s on one H100.", "PBEsol search for the perfect crystal's volume, in the DFT code (2 atoms): 5 s on 8 vCPUs (AMD EPYC).", "PBEsol single points on r²SCAN's structures, in the DFT code, 4 runs (192 atoms): 238 to 625 s each on 16 vCPUs (AMD EPYC, Intel Xeon)."]}